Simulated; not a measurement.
{"reaction": "SiH3N(CH3)2 + (CH3)3CNH2 → SiH2(N(CH3)2)(NHC(CH3)3) + H2", "what": "Protolysis in the gas: the (CH3)3CNH of (CH3)3CNH2 takes the place of H on Si, and that leaves with its H.", "about": "One reaction of two uncharged molecules in the gas. The first is a precursor for atomic layer or chemical vapour deposition, a fragment of one or the product of its earlier exchanges, and the other a co-reactant, etchant, by-product or radical that it may meet. Such reactions run where doses overlap, and are only analogues of those on a surface. The reaction was listed by rule, so the same pair may react faster in another way, and its molecules may never have been made. Each is taken as a monomer, though some, such as BH3 and many of Al's, dimerise. Formulas show which atoms are joined, and no multiple bonds.", "method": {"program": "PySCF 2.15.1, in Gaussian basis sets with density fitting. Elements beyond Kr have scalar-relativistic core potentials, and lighter ones no relativity.", "search": "The learned potential OrbMol-v2 searched each molecule's shapes, conformers and spins. It sought the path from random guesses with the bonds half made, and by drawing the free molecules together, and followed each saddle down on both sides. Isomers of one complex are taken to interconvert freely.", "structures": "The lowest few forms of each molecule and the lowest path's saddles were relaxed in ωB97X-D3(BJ), in def2-TZVP with def2-SVP on C and H. So were that path's intermediates, and the reactants' complex and the deepest one where the potential binds them by over 34 kJ/mol, in one whole spin. That functional also gave the harmonic vibrations (by finite differences), the dipoles, the Mayer bond orders and the Hirshfeld charges, whose free atoms are spherical, spin-restricted Hartree–Fock ones.", "energies": "Single points on those structures in def2-TZVPD, with no counterpoise correction. ωB97M-V is the main method, and each molecule has the spin that is lowest in it. Open shells are unrestricted, and so is a singlet saddle, pair's complex or molecule with a partly filled d shell, where ωB97X-D3(BJ) finds that lower. Those states were tested for stability only in that functional, from which the others start. The d⁰ molecules of Cr, Ru and Os were tested too, unless a doubt says otherwise, but are taken as open shells only where all four functionals prefer that by 8 kJ/mol or more, since exact exchange favours it. Other singlet molecules are restricted and untested. r²SCAN has no exact exchange, and usually puts barriers too low. Spin–orbit coupling is left out, but for the levels of free O, OH and halogen atoms, which are from separate first-order PBE0 runs in our DFT code.", "thermal_terms": "Ideal gases at 1 bar, of rigid rotors with unscaled harmonic vibrations, each in one conformer. The entropy of modes under about 100 cm⁻¹ is damped by Grimme's formula. All the methods share these terms.", "rates": "Transition-state theory from the free reactants over each saddle, with Eckart's tunnelling. That is in series with their meeting, as hard spheres 5 Å across, and with the products' parting, by detailed balance with such a meeting (or for a single product, with its falling apart at kT/h). They're forward rates, in the limit of high pressure, with any complex in a steady state. An error of 10 kJ/mol changes one eightfold at 300 °C. The shared entropies' error can be tenfold too, and isn't in the spread."}, "known_errors": ["Against measurements on small molecules, ωB97M-V missed three of our five marks. Its reaction enthalpies are off by 7 kJ/mol on average (8%) in 27 cases with no transition metal, which passed, and by 20 (24%) in 14 with one, which missed. Its 16 rates of abstraction are off threefold on average, which passed. Its 12 other rates are off twentyfold, and their changes between like cases by 106%, which missed. The worst are its only two of transition metals: Ti(NMe2)4 with NH3 is ten million times too slow, for no known reason, and Fe(CO)4 with H2, which changes spin, 20,000 times too fast. Its 20 activation energies are off by 7 kJ/mol (42%), which missed. In that order CCSD(T), which lacks that Ti case, is off by 6%, 16%, elevenfold, eightfold and 21%. Four more cases have no calculated rate. Nearly all the rates are of silanes and germanes, and none is of Mo, W, Ru, Rh or Ir, nor of an exchange between centres, a silylation, an addition to an oxo or a transfer of O.", "In 47 random cases with a rate, most of them small, a separate search from other random starts gave one over ten times higher in 1 (2%), by 300,000 times, and over ten times lower in 2.", "DFT refines only the potential's lowest saddle for a stage, unless that fails. "], "molecules": {"SiH3N(CH3)2": {"spin": "singlet", "reacting_bonds": ["Si–H 1.49 Å, order 0.95"], "charges_e": ["Si +0.34"], "dipole_D": 1.06, "symmetry_number": 1}, "(CH3)3CNH2": {"spin": "singlet", "reacting_bonds": ["H–N 1.02 Å, order 0.99"], "dipole_D": 1.29, "symmetry_number": 1}, "SiH2(N(CH3)2)(NHC(CH3)3)": {"spin": "singlet", "reacting_bonds": ["Si–N 1.71 Å, order 1.17"], "charges_e": ["Si +0.37"], "dipole_D": 1.28, "symmetry_number": 1}, "H2": {"spin": "singlet", "reacting_bonds": ["H–H 0.76 Å, order 1.00"], "dipole_D": 0.0, "symmetry_number": 2}}, "reaction_enthalpy_at_298_K_kJ_mol": {"ωB97M-V": -61.1, "PW6B95-D3(BJ)": -61.1, "PBE0-D3(BJ)": -56.2, "r²SCAN-D4": -62.1, "range": "5.9 kJ/mol, 10% of their mean size", "signs": "agree"}, "of_which_zero_point_kJ_mol": -18.1, "reaction_entropy_at_298_K_J_mol_K": -57.8, "ωB97M-V_reaction_free_energy_at_1_bar_kJ_mol": {"100 °C": -39.0, "200 °C": -32.6, "300 °C": -26.6, "400 °C": -20.6}, "paths": [{"whole_spin": "singlet", "tries": 184, "path": "The lowest found. A lower one may exist.", "stages": [{"saddle_between": "the reactants' complex and the products' complex, by descents on the potential, whose saddle is like this one", "imaginary_mode_cm-1": "1447i", "enthalpy_over_the_free_reactants_at_298_K_kJ_mol": {"ωB97M-V": 133.2, "PW6B95-D3(BJ)": 130.5, "PBE0-D3(BJ)": 119.3, "r²SCAN-D4": 118.4, "range": "14.8 kJ/mol, 12% of their mean size", "signs": "agree"}, "of_which_zero_point_kJ_mol": -3.3, "entropy_at_298_K_J_mol_K": -194.6, "parting": ["Si–H 1.92 Å, order 0.43", "H–N 1.24 Å, order 0.44"], "forming": ["Si–N 1.87 Å, order 0.72", "H–H 1.11 Å, order 0.45"], "other_bonds_between_the_two": ["Si–H 1.93 Å, order 0.17"], "charge_on_the_first_reactants_atoms_e": -0.16, "structure_Å": "C 0.00 0.00 0.00; H -0.35 -1.04 0.10; H 0.94 0.10 0.58; H 0.23 0.19 -1.06; N -1.00 0.93 0.47; C -1.30 0.73 1.88; H -0.40 0.88 2.50; H -1.67 -0.30 2.07; H -2.08 1.43 2.22; Si -1.82 2.13 -0.45; H -2.76 1.86 -1.57; H -0.51 1.86 -1.82; H -2.77 2.61 0.62; C 1.19 3.61 0.14; H 0.95 2.63 0.58; H 1.65 3.44 -0.84; H 1.92 4.11 0.79; C -0.07 4.48 0.02; C -0.69 4.71 1.40; H 0.01 5.29 2.04; H -1.63 5.27 1.32; H -0.90 3.76 1.91; C 0.28 5.81 -0.64; H 1.03 6.36 -0.04; H -0.61 6.46 -0.73; H 0.70 5.65 -1.65; N -1.04 3.78 -0.87; H -0.55 2.96 -1.65; H -1.74 4.43 -1.21"}]}], "rates": {"°C": [100, 200, 300, 400], "log10_rate_constant_cm3_per_molecule_and_s": {"ωB97M-V": [-34.5, -30.8, -28.3, -26.5], "PW6B95-D3(BJ)": [-34.2, -30.5, -28.1, -26.3], "PBE0-D3(BJ)": [-32.6, -29.3, -27.1, -25.4], "r²SCAN-D4": [-32.5, -29.2, -27.0, -25.4], "range": [2.0, 1.6, 1.3, 1.1]}, "ωB97M-V_log10_chance_per_collision": [-25.1, -21.5, -19.0, -17.2], "ωB97M-V_limited_at_300_°C_by": "a saddle", "ωB97M-V_tunnelling_factor_at_the_highest_saddle": [5.9, 2.6, 1.9, 1.5]}, "run_times": ["search over shapes, conformers and spins, with the learned potential OrbMol-v2, 3 runs (2 to 16 atoms): 12 to 31 s each on 4 vCPUs (AMD EPYC, Intel Xeon).", "ωB97X-D3(BJ) relaxations and vibrations, and single points in four functionals, in PySCF, 3 runs (2 to 16 atoms): 8 to 340 s each on 4 vCPUs (AMD EPYC).", "search over shapes, conformers and spins, with the learned potential OrbMol-v2 (27 atoms): 92 s on 16 vCPUs (AMD EPYC).", "ωB97X-D3(BJ) relaxations and vibrations, and single points in four functionals, in PySCF (27 atoms): 2,002 s on 8 vCPUs (AMD EPYC).", "search for a reaction's path, with the learned potential OrbMol-v2, 2 runs (29 atoms): 1,124 to 1,609 s each on 16 vCPUs (AMD EPYC).", "ωB97X-D3(BJ) saddle search and vibrations, and single points in four functionals, in PySCF (29 atoms): 3,476 s on 8 vCPUs (AMD EPYC)."]}